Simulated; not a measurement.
{"material": "P4₂/mnm IrO₂(110) on Cmce Ba₅Sb₄(100)", "family": "metals on semiconductors and insulators", "design": {"substrate": "Ba5Sb4", "film": "IrO2", "fit": 1}, "method": "One abrupt interface between two stoichiometric slabs in vacuum, at 0 K, with the film strained to the substrate. Indices are on the axes of each space group's standard setting. Each crystal was relaxed beforehand in r²SCAN+rVV10 in VASP. The learned potential PET-MAD ranked its faces and endings, and with D3 chose the arrangement, and but for magnetic metals and some other magnets set the film's thinning and inner displacements and each slab's far face, which DFT holds as they are. r²SCAN+rVV10 in our DFT code (PAW, 480 eV, dipole correction) relaxed up to 6 Å on each side of the interface, and the same atoms of each slab alone, for up to three pairs of endings. The values are those of the pair with the highest work of separation less the cost of its two cuts, which is the potential's less what the bare slabs gain in DFT. Band edges are those of the unstrained bulk crystals in HSE06, plus any spin–orbit shift from r²SCAN in VASP, lined up by the atoms' potentials in each slab's middle, and followed to the interface along any field there.", "check_against_measurements": {"summary": "The barriers were compared with published measurements on 249 pairs, whatever face was measured and with a pair's two barriers related by its measured gap, and were 0.45 eV off for electrons and 0.53 for holes (root mean square), with the largest misses on wide gaps. Their differences between two substrates under one metal beat predicting none, though for electrons only narrowly without the gaps of over 5 eV, but those between two metals on one substrate didn't: they were 0.44 eV off against 0.38, though 70% of those measured at 0.2 eV or more had the right sign. The works were compared with those of 62 pairs, mostly from liquid drops on ceramics or glass and then raised by 28% (the median by which the solid metals' calculated surface energies exceed their liquids' measured surface tensions), and were 0.76 J/m² too high on average, most of all on nitrides, SiC and diamond, and their differences were worse than predicting none (1.04 against 0.54 J/m²). The dipole is unchecked. Where two metals' barriers were calculated to differ by 0.65 eV or more, the measured difference was typically a third of that, so a ranking of metals is the calculation's, and may not hold in real contacts. The 25 electron barriers that were calculated at 0.6 eV or less, with 1.5 eV or more for holes, were 0.5 eV too low on average. About a fifth of the library was added after this comparison: most of its magnets, ordered alloys and semimetals, every crystal of over 24 atoms, and those with Pr, Nd or a noble gas. Eleven electron barriers with those metals, seven of them Cr's, were then 0.77 eV off, or 0.43 without Cr on BN, which was 2.2 eV too low. Three more were stopped unfinished.", "properties": {"electron barrier": {"bar": "missed, with an error in a change of substrate of 0.63 eV, against a bar of 0.40 and 1.31 for predicting no change", "least_change_taken_as_resolved": "0.65 eV"}, "hole barrier": {"bar": "missed, with an error in a change of substrate of 0.80 eV, against a bar of 0.40 and 1.71 for predicting no change", "least_change_taken_as_resolved": "0.8 eV"}}, "failed": {"a barrier's change between two metals on one substrate": "an error of 0.44 eV, against a bar of 0.40 and 0.38 for predicting no change", "work of separation": "an error in a change of 1.04 J/m², against a bar of 0.45 and 0.54 for predicting no change"}}, "known_limit": "Against measurements of liquid metals on crystals with a gap, this method's works of separation did worse than predicting no change. They are those of ideal, clean faces, and can be many times the measured ones, above all on diamond, SiC and nitrides. Our DFT code often warns that a k-mesh, which is shifted off Γ, lacks the crystal's symmetry. For 107 bulk crystals with that warning, the HSE06 gaps were within 0.1 eV of VASP's. Its effect on the slabs is untested.", "warnings": ["Nothing tests how far the two crystals would react in time, or whether this interface could be grown. Other faces, endings or oxygen contents can give very different values."], "caution": "Some of these results are doubtful; see the notes after them.", "substrate": {"formula": "Ba5Sb4", "space_group": "Cmce", "lattice_lengths_A": [17.812, 9.064, 9.107], "face": "(100)", "cells_in_the_ending": 1, "outer_planes_before_relaxing": "Sb₂, Ba₄ at 0.9 Å", "on_the_relaxed_bare_face": "each element's outermost atom lies at a depth of 0.0 Å for Sb and 0.8 Å for Ba", "hse06_gap_eV": 0.71, "r2scan_rvv10_gap_without_spin_orbit_coupling_eV": 0.46, "spin_orbit_coupling_included": true, "bare_ionisation_energy_eV": 4.5, "bare_electron_affinity_eV": 3.79}, "film": {"formula": "IrO2", "space_group": "P4_2/mnm", "lattice_lengths_A": [4.47, 4.47, 3.159], "face": "(110)", "cells_in_the_ending": 1, "outer_planes_before_relaxing": "O, Ir₂O₂ at 1.2 Å, O at 2.4 Å", "on_the_relaxed_bare_face": "each element's outermost atom lies at a depth of 0.0 Å for O and 1.1 Å for Ir", "note": "The lattice lengths are the unstrained crystal's, and the bare levels the strained film's.", "bare_work_function_eV": 6.08}, "fit": "4 cells of IrO₂(110) on 1 of Ba₅Sb₄(100), with [1-1-2] along [010], in 82.5 Å² and 150 atoms; the film is strained by +1.9% and +1.4% in the plane and −0.5% along its normal", "values": {"electron_barrier_eV": 0.69, "hole_barrier_eV": 0.02, "work_of_separation_J_per_m2": 2.52, "shortest_distance_across_A": 2.34, "interface_dipole_eV": 1.6}, "standard_errors": {"electron_barrier_eV": 0.2, "hole_barrier_eV": 0.2, "interface_dipole_eV": 0.2}, "definitions": {"electron_barrier_eV": "The substrate's conduction edge less the Fermi level.", "hole_barrier_eV": "The Fermi level less the substrate's valence edge.", "work_of_separation_J_per_m2": "The energy to part the interface into two relaxed slabs, with the film still strained.", "shortest_distance_across_A": "The shortest distance between an atom of the substrate and one of the film.", "interface_dipole_eV": "How far joining raises the film's levels against the substrate's, from where a common vacuum level puts them.", "standard_errors": "Rough allowances for tied endings, a field in a slab, charge in r²SCAN's bands or a semimetal's gap on the k-mesh. They aren't statistical, and leave out the method's own error."}, "search": ["the learned potential PET-MAD, with D3's dispersion, relaxed 32 placings, and has a work of separation of 2.29 J/m² for this one", "Ba₅Sb₄ ends, before relaxing and in one cell of its face, in Sb₂, Ba₄ at 0.9 Å", "IrO₂ ends, before relaxing and in one cell of its face, in O, Ir₂O₂ at 1.2 Å, O at 2.4 Å"], "other_endings": [], "bonding": "shortest distance across 2.34 Å (O–Ba, the film's atom first); contacts within 1.17 times their covalent radii and 0.7 Å of both atoms' shortest: O–Ba 9.7 per nm² at 2.34–2.86 Å, Ir–Sb 4.8 per nm² at 2.77–2.78 Å, Ir–Ba 1.2 per nm² at 3.29 Å", "structure": {"cell_A": [[9.064, 0.0, 0.0], [0.0, 9.107, 0.0], [0.0, 0.0, 51.2]], "symbols": "Sb Sb Ba Ba Ba Ba Ba Ba Sb Sb Sb Sb Ba Ba Ba Ba Sb Sb Sb Sb Ba Ba Ba Ba Ba Ba Sb Sb Sb Sb Ba Ba Ba Ba Sb Sb Sb Sb Ba Ba Ba Ba Ba Ba Sb Sb Sb Sb Ba Ba Ba Ba Sb Sb O Ir Ir O O O O Ir Ir O O O O Ir Ir O O O O Ir Ir O O O O Ir Ir O O O O Ir Ir O O O O Ir Ir O O O O Ir Ir O O O O Ir Ir O O O O Ir Ir O O O O Ir Ir O O O O Ir Ir O O O O Ir Ir O O O O Ir Ir O O O O Ir Ir O O O O Ir Ir O O O", "substrate_atoms": 54, "positions_from_the_learned_potential_A": [[4.53, 4.55, 6.8], [9.06, 9.11, 6.79], [2.86, 1.69, 7.69], [7.39, 2.87, 7.69], [6.2, 7.42, 7.69], [1.68, 6.25, 7.69], [4.53, 4.55, 10.28], [9.06, 9.11, 10.28], [5.55, 1.02, 10.19], [3.52, 8.08, 10.2], [8.05, 5.58, 10.19], [1.02, 3.53, 10.19], [6.07, 7.6, 12.83], [1.54, 6.06, 12.83], [2.99, 1.51, 12.83], [7.52, 3.04, 12.83], [4.53, 4.55, 13.77], [9.06, 0.0, 13.77], [0.0, 4.55, 15.6], [4.53, 0.0, 15.6], [7.52, 1.51, 16.53], [2.99, 3.04, 16.53], [1.54, 7.6, 16.53], [6.07, 6.06, 16.53], [0.0, 4.55, 19.14], [4.53, 0.0, 19.14], [1.02, 1.03, 19.14], [8.04, 8.08, 19.14], [3.51, 5.58, 19.14], [5.56, 3.52, 19.14], [1.54, 7.6, 21.74], [6.07, 6.06, 21.74], [7.52, 1.51, 21.74], [2.99, 3.04, 21.74], [9.06, 4.55, 22.67], [4.53, 0.0, 22.67], [4.53, 4.55, 24.5], [0.0, 0.0, 24.5], [2.99, 1.51, 25.44], [7.52, 3.04, 25.44], [6.07, 7.6, 25.44], [1.54, 6.06, 25.44], [4.53, 4.56, 27.95], [9.06, 9.1, 27.95], [5.53, 1.02, 27.99], [3.52, 8.09, 27.99], [8.04, 5.59, 28.09], [1.04, 3.51, 28.09], [5.84, 7.77, 31.07], [1.76, 6.32, 30.48], [3.17, 1.36, 31.05], [7.33, 2.79, 30.45], [4.53, 4.55, 31.44], [9.04, 9.1, 31.44], [5.6, 5.73, 44.41], [7.87, 3.44, 43.19], [4.47, 4.58, 43.28], [5.88, 3.16, 43.32], [7.6, 1.44, 43.31], [5.61, 5.71, 42.04], [7.88, 3.43, 41.28], [5.62, 5.71, 40.1], [6.75, 2.29, 40.1], [8.15, 0.88, 40.1], [5.35, 3.7, 40.1], [7.88, 3.43, 38.89], [5.62, 5.7, 38.14], [7.88, 3.42, 36.94], [4.48, 4.57, 36.92], [5.88, 3.15, 36.94], [7.61, 1.42, 36.94], [5.64, 5.72, 35.74], [7.88, 3.42, 35.01], [5.6, 5.66, 33.68], [6.74, 2.28, 33.8], [8.13, 0.88, 33.91], [5.35, 3.68, 33.92], [7.89, 3.46, 32.61], [3.33, 3.45, 44.41], [5.6, 1.16, 43.19], [2.21, 2.3, 43.28], [3.61, 0.88, 43.32], [5.33, 8.27, 43.31], [3.34, 3.44, 42.04], [5.62, 1.15, 41.28], [3.35, 3.43, 40.1], [4.48, 0.01, 40.1], [5.88, 7.71, 40.1], [3.08, 1.42, 40.1], [5.61, 1.15, 38.89], [3.35, 3.43, 38.14], [5.61, 1.15, 36.93], [2.21, 2.29, 36.93], [3.61, 0.88, 36.94], [5.35, 8.25, 36.94], [3.32, 3.41, 35.74], [5.59, 1.13, 34.98], [3.36, 3.47, 33.67], [4.48, 0.01, 33.72], [5.9, 7.69, 33.59], [3.06, 1.44, 33.58], [5.62, 1.15, 32.43], [1.06, 1.17, 44.41], [3.34, 7.99, 43.19], [9.01, 0.03, 43.28], [1.34, 7.71, 43.32], [3.07, 5.99, 43.31], [1.08, 1.16, 42.04], [3.35, 7.98, 41.28], [1.08, 1.15, 40.1], [2.22, 6.84, 40.1], [3.61, 5.43, 40.1], [0.82, 8.25, 40.1], [3.35, 7.98, 38.89], [1.08, 1.15, 38.14], [3.35, 7.99, 36.93], [9.01, 0.01, 36.92], [1.35, 7.71, 36.94], [3.09, 5.98, 36.94], [1.1, 1.18, 35.74], [3.37, 8.0, 34.98], [1.04, 1.14, 33.67], [2.23, 6.85, 33.8], [3.61, 5.45, 33.91], [0.84, 8.25, 33.92], [3.35, 7.98, 32.43], [7.86, 8.0, 44.41], [1.07, 5.72, 43.19], [6.74, 6.86, 43.28], [8.14, 5.44, 43.32], [0.8, 3.72, 43.31], [7.88, 7.99, 42.04], [1.09, 5.7, 41.28], [7.88, 7.98, 40.1], [9.01, 4.57, 40.1], [1.35, 3.16, 40.1], [7.62, 5.98, 40.1], [1.08, 5.71, 38.89], [7.88, 7.98, 38.14], [1.09, 5.71, 36.94], [6.75, 6.84, 36.93], [8.15, 5.43, 36.94], [0.81, 3.7, 36.94], [7.86, 7.96, 35.75], [1.08, 5.7, 35.01], [7.93, 7.99, 33.68], [9.01, 4.57, 33.79], [1.34, 3.16, 33.6], [7.62, 5.97, 33.61], [1.05, 5.68, 32.61]], "relaxed_positions_A": [[4.53, 4.55, 6.8], [9.06, 9.11, 6.79], [2.86, 1.69, 7.69], [7.39, 2.87, 7.69], [6.2, 7.42, 7.69], [1.68, 6.25, 7.69], [4.53, 4.55, 10.28], [9.06, 9.11, 10.28], [5.55, 1.02, 10.19], [3.52, 8.08, 10.2], [8.05, 5.58, 10.19], [1.02, 3.53, 10.19], [6.07, 7.6, 12.83], [1.54, 6.06, 12.83], [2.99, 1.51, 12.83], [7.52, 3.04, 12.83], [4.53, 4.55, 13.77], [9.06, 0.0, 13.77], [0.0, 4.55, 15.6], [4.53, 0.0, 15.6], [7.52, 1.51, 16.53], [2.99, 3.04, 16.53], [1.54, 7.6, 16.53], [6.07, 6.06, 16.53], [0.0, 4.55, 19.14], [4.53, 0.0, 19.14], [1.02, 1.03, 19.14], [8.04, 8.08, 19.14], [3.51, 5.58, 19.14], [5.56, 3.52, 19.14], [1.54, 7.6, 21.74], [6.07, 6.06, 21.74], [7.52, 1.51, 21.74], [2.99, 3.04, 21.74], [9.06, 4.55, 22.67], [4.53, 0.0, 22.67], [4.53, 4.55, 24.5], [0.0, 0.0, 24.5], [2.99, 1.51, 25.44], [7.52, 3.04, 25.44], [6.07, 7.6, 25.44], [1.54, 6.06, 25.44], [4.53, 4.56, 27.97], [9.05, 9.11, 27.97], [5.53, 1.01, 27.98], [3.52, 8.1, 27.98], [8.03, 5.59, 28.04], [1.02, 3.53, 28.04], [5.82, 7.78, 31.06], [1.69, 6.28, 30.47], [3.18, 1.34, 31.06], [7.35, 2.85, 30.45], [4.51, 4.56, 31.43], [9.03, 9.11, 31.43], [5.6, 5.72, 44.41], [7.87, 3.44, 43.19], [4.48, 4.58, 43.28], [5.88, 3.16, 43.32], [7.6, 1.44, 43.31], [5.61, 5.71, 42.04], [7.89, 3.42, 41.28], [5.62, 5.7, 40.1], [6.75, 2.29, 40.1], [8.15, 0.88, 40.1], [5.35, 3.7, 40.1], [7.88, 3.43, 38.89], [5.62, 5.7, 38.14], [7.88, 3.42, 36.95], [4.49, 4.56, 36.94], [5.88, 3.15, 36.95], [7.62, 1.42, 36.95], [5.64, 5.73, 35.76], [7.88, 3.42, 35.03], [5.61, 5.65, 33.73], [6.74, 2.27, 33.84], [8.13, 0.88, 33.93], [5.36, 3.67, 33.94], [7.89, 3.43, 32.66], [3.33, 3.45, 44.41], [5.61, 1.16, 43.19], [2.21, 2.3, 43.28], [3.61, 0.88, 43.32], [5.33, 8.27, 43.31], [3.35, 3.43, 42.04], [5.62, 1.15, 41.28], [3.35, 3.43, 40.1], [4.48, 0.01, 40.1], [5.88, 7.71, 40.1], [3.09, 1.42, 40.1], [5.62, 1.15, 38.89], [3.35, 3.42, 38.14], [5.62, 1.14, 36.94], [2.22, 2.29, 36.95], [3.62, 0.88, 36.95], [5.35, 8.25, 36.95], [3.33, 3.4, 35.76], [5.6, 1.13, 34.99], [3.37, 3.47, 33.72], [4.49, 0.01, 33.77], [5.9, 7.69, 33.65], [3.08, 1.43, 33.65], [5.62, 1.14, 32.5], [1.07, 1.17, 44.41], [3.34, 7.99, 43.19], [9.01, 0.02, 43.28], [1.35, 7.71, 43.32], [3.07, 5.99, 43.31], [1.08, 1.16, 42.04], [3.36, 7.98, 41.28], [1.09, 1.15, 40.1], [2.22, 6.84, 40.1], [3.62, 5.43, 40.1], [0.82, 8.25, 40.1], [3.35, 7.98, 38.89], [1.09, 1.15, 38.14], [3.36, 7.98, 36.94], [9.02, 0.01, 36.94], [1.36, 7.71, 36.95], [3.09, 5.98, 36.95], [1.11, 1.17, 35.76], [3.37, 7.99, 34.99], [1.05, 1.13, 33.72], [2.23, 6.85, 33.84], [3.61, 5.45, 33.93], [0.85, 8.24, 33.94], [3.36, 7.98, 32.49], [7.87, 8.0, 44.41], [1.08, 5.71, 43.19], [6.74, 6.85, 43.28], [8.15, 5.44, 43.32], [0.8, 3.72, 43.31], [7.88, 7.99, 42.04], [1.09, 5.7, 41.28], [7.88, 7.98, 40.1], [9.02, 4.56, 40.1], [1.35, 3.16, 40.1], [7.62, 5.97, 40.1], [1.08, 5.7, 38.89], [7.89, 7.98, 38.14], [1.09, 5.7, 36.95], [6.75, 6.84, 36.95], [8.15, 5.43, 36.95], [0.82, 3.7, 36.96], [7.86, 7.95, 35.76], [1.09, 5.71, 35.02], [7.93, 7.99, 33.73], [9.02, 4.56, 33.83], [1.34, 3.16, 33.67], [7.63, 5.96, 33.68], [1.08, 5.69, 32.66]], "largest_force_eV_per_A": 0.032}, "notes_on_the_results": {"warnings": ["The Fermi level has reached r²SCAN's own valence band, whose carriers hold it back, so the barriers are less sure. The edges are read just behind the relaxed atoms."]}, "run_times": ["structure search with the learned potential PET-MAD and D3 (150 atoms): 658 s on 16 vCPUs (AMD EPYC).", "r²SCAN+rVV10 potentials and edges of a bulk crystal in our DFT code (18 atoms): 13 s on 16 vCPUs (AMD EPYC).", "HSE06 band edges of a bulk crystal in our DFT code (18 atoms): 25 s on 16 vCPUs (AMD EPYC).", "r²SCAN+rVV10 relaxation of a slab in our DFT code, 3 runs (54 to 150 atoms): 44 to 956 s each on 16 vCPUs (AMD EPYC, Intel Xeon).", "r²SCAN+rVV10 single point of a slab in our DFT code (150 atoms): 216 s on 60 vCPUs (Intel Xeon).", "r²SCAN+rVV10 single point of a slab in our DFT code, 2 runs (54 to 96 atoms): 64 to 110 s each on 16 vCPUs (AMD EPYC)."]}